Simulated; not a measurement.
{"formula": "Ba4TiIr3O12", "space_group": "R-3m", "property": "a calculation that gave no result", "of": {"calculation": "the spins' linear response", "settings": {"transition": "Curie", "functional": "r2SCAN"}}, "method": {"name": "the spins' linear response, for the crystal as relaxed in r²SCAN", "program": "dft"}, "notes": ["The remaining notes are on the crystal's structure and ground state.", "Without a U, r²SCAN can turn an insulating oxide or halide with moments into a metal.", "r²SCAN can give a metal moments that are too large, or that the real one lacks, and can choose the wrong order."], "structure": {"cell": {"a": 5.739, "c": 28.5}, "sites": [["Ba", "6c", 0, 0, 0.1261], ["Ba", "6c", 0, 0, 0.2888], ["Ti", "3a", 0, 0, 0], ["Ir", "3b", 0, 0, 0.5], ["Ir", "6c", 0, 0, 0.4113], ["O", "18h", 0.1593, 0.8407, 0.456], ["O", "18h", 0.1641, 0.8359, 0.0392]], "relaxed_in": "r²SCAN", "starting_structure": "a guess, made by putting other elements into another crystal's structure, and relaxing or resizing it with learned potentials"}, "ground_state": {"method": "r²SCAN", "program": "dft", "energy_above_hull_meV_per_atom": 0, "magnetic_order": "ferromagnetic", "kind_of_order_is_decided_in_this_method": false}, "notes_on_the_results": {"notes": ["The calculation in r²SCAN gave no ordering temperature. The response couldn't be completed, as happens where a moment dies on the finer mesh or the state is unstable, so there are no values.", "The remaining notes are on the crystal's structure and ground state.", "The ground state's Fermi level lies about 0.8 eV below a gap of about 1.5 eV, with 3 holes between them for every 20 atoms.", "Spin–orbit coupling takes the ground state's density of states at the Fermi level from 0.33 to 0.40 per eV per atom."]}, "run_times": {"this_calculation": ["r²SCAN single point (20 atoms, 64 k-points, spin-polarised, light settings): 16 s on 4 vCPUs (AMD EPYC).", "r²SCAN single point with exchange couplings, stopped by an error (20 atoms, 392 k-points, spin-polarised): 1.8 min on 16 vCPUs (AMD EPYC).", "Together these used 29 vCPU-minutes."]}}